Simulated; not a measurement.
{"formula": "V2RuSi", "space_group": "Ama2", "property": "plasma frequency and Fermi velocity", "method": {"name": "r²SCAN", "program": "The DFT code and BoltzTraP2 26.3.1", "known_error": "In our tests on 28 metals, its plasma frequencies missed the measured ones by 13% in the median and were mostly too high, most of all in the magnets Fe and FeSn, at 1.7 and 2.6 times the measured."}, "notes": ["BoltzTraP2 interpolated the bands from 317 irreducible k-points. The sums over the Fermi surface are at 300 K, without spin–orbit coupling. The plasma frequency is Drude's, unscreened. All electrons are taken to have one mean free path λ, which isn't calculated. Correlations that make electrons heavier are left out."], "values": {"plasma_frequency_eV": 4.44, "rms_fermi_velocity_1e5_m_per_s": 4.24, "resistivity_times_mean_free_path_1e-16_ohm_m2": 10.8, "lowest_plasma_frequency_eV": 4.35, "highest_plasma_frequency_eV": 4.51, "resistivity_times_mean_free_path_along_best_axis_1e-16_ohm_m2": 10.1, "resistivity_times_mean_free_path_along_worst_axis_1e-16_ohm_m2": 12.3}, "structure": {"cell": {"a": 4.597, "b": 6.676, "c": 6.642}, "sites": [["V", "4a", 0, 0, 0], ["V", "4b", 0.25, 0.117, 0.3747], ["Ru", "4b", 0.25, 0.3679, 0.123], ["Si", "4b", 0.25, 0.25, 0.7454]], "relaxed_in": "r²SCAN", "starting_structure": "a guess, made by putting other elements into another crystal's structure, and relaxing or resizing it with learned potentials"}, "ground_state": {"method": "r²SCAN", "program": "dft", "energy_above_hull_meV_per_atom": 12, "magnetic_order": "none"}, "notes_on_the_results": {"notes": ["The plasma frequency is 4.51 eV along c, 4.46 along b and 4.35 along a, with a root mean square of 4.44. On their own k-mesh, these sums have 0.54 states per eV and atom at the Fermi level.", "The resistivity times λ is 10.1 × 10⁻¹⁶ Ω m² along c, 10.3 along b and 12.3 along a, with a harmonic mean of 10.8."]}, "run_times": {"this_property": ["r²SCAN single point with band energies (8 atoms, 432 k-points, bands at 124 k-points): 24 s on 4 vCPUs (AMD EPYC).", "r²SCAN single point with band energies, 2 runs (8 atoms, 432 k-points): 12 s (bands at 317 k-points) and 15 s (bands at 320 k-points) on 16 vCPUs (AMD EPYC).", "BoltzTraP2, band interpolation and Boltzmann transport, 2 runs (8 atoms, 6 bands): 3 s (124 irreducible k-points) and 3 s (317 irreducible k-points) on 4 vCPUs (Intel Xeon).", "Together these used 9.2 vCPU-minutes."]}}